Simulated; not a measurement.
{"property": "how strain changes a point defect's energies", "host": "4H-SiC", "formula": "SiC", "defect": "Al on a site of Si paired with O on a site of C", "symbol": "Al_Si–O_C", "method": "Plane-wave PAW DFT, in a supercell of 400 sites with one k-point at Γ, Gaussian smearing of 0.01 eV and no symmetry, at 0 K and without vibrations, dispersion or spin–orbit coupling. Each charge starts from its own lowest site, structure and spin, which a search of many sites, rebonded shapes and random moves had found in r²SCAN and HSE06, without strain and with an older build. HSE06 relaxed the atoms to 0.005 eV/Å without strain, and to 0.01 at each strain of the series. DD-r²SCAN and r²SCAN each moved the atoms again, without strain. Each method has its own lattice and elastic constants, and its cutoff's middle is 510 eV in HSE06, 570 eV in DD-r²SCAN and 570 eV in r²SCAN. DD-r²SCAN is a dielectric-dependent global hybrid on r²SCAN, whose 15.1% of exact exchange is the inverse of r²SCAN's optical permittivity. G₀W₀ gives only the slope of the host's gap, on r²SCAN's orbitals and lattice and among 6×6×2 k-points. Each relaxed cell was searched for lower electronic states, with an open shell's net spin held. A strained one starts from the unstrained structure and magnetic order, so another form may come lower under strain. Dipoles come from the stress less the perfect supercell's, averaged over the defect's own symmetry. Charged formation energies have Kumagai and Oba's correction, with r²SCAN's static permittivity and its slope in the strain. Their dipoles take the band edge's own slope, in place of the program's estimated offset.", "known_error": "Against measurements, and as a share of their mean size, HSE06 missed the volumes of 12 dopants in Si, Ge, GaAs and diamond by 20% on average, the pressure shifts of 16 levels in Si, Ge, GaAs and InP by 19%, and the traceless dipoles of 6 defects in Si and diamond by 26%, with every clear sign right. Most of those levels' shifts are largely the band's own. No other host was checked, and so no oxide or nitride.", "definitions": "Strain and stress are positive in tension. The conventional cell's a lies along x and its b in the plane of x and y, and tensors are listed as xx, yy, zz, yz, xz and xy. The elastic dipole is minus the formation energy's slope in the strain, with the atoms' chemical potentials fixed. The relaxation volume is that energy's slope in the pressure, where 1 Å³ is 6.24 meV/GPa. It's the crystal's change of volume at a fixed number of sites. An atom's listed neighbours are only its nearest, and may leave out bonds that are over about a tenth longer. A charged defect's values depend on where its electrons go, and have the Fermi level tied to the valence band's top unless they name the conduction band. Where a strain splits either edge, dipoles and slopes take its mean, while the series takes the highest valence state and the lowest conduction one. Under biaxial strain the crystal is a film on the named plane with a free face, and under uniaxial stress a bar along the named direction with free sides, both by linear elasticity. Slopes are for the printed orientation under each equivalent plane or direction. The series takes at each sign the one that lowers the energy most, as if the defect could turn. Each charge is oriented and turned by itself, so the difference of two charges' printed slopes needn't be a level's. The values hold only for the printed form and its copies under the host's symmetry. Any form on an unlike site or along an unlike bond (basal instead of along c, or the reverse) wasn't strained, though it can lie close in energy and have slopes of the other sign.", "notes": [], "host_crystal": {"space_group": "P6_3mc", "a_b_c_Å": {"HSE06": [3.073, 3.073, 10.056], "DD-r²SCAN": [3.069, 3.069, 10.048], "r²SCAN": [3.078, 3.078, 10.077]}, "volume_per_atom_Å3": {"HSE06": 10.28, "DD-r²SCAN": 10.25, "r²SCAN": 10.33}, "bulk_modulus_GPa": {"HSE06": 232, "DD-r²SCAN": 235, "r²SCAN": 227}, "elastic_constants_in_HSE06_GPa": {"C11": 528, "C12": 115, "C13": 57, "C33": 577, "C44": 171, "C66": 207}, "band_gap_eV": {"HSE06": 3.15, "DD-r²SCAN": 3.51, "r²SCAN": 2.61}, "gap_under_pressure_meV_per_GPa": {"HSE06": 2.3, "DD-r²SCAN": 3.0, "r²SCAN": 2.3, "G₀W₀": 4.4}, "dipole_to_add_per_unit_charge_for_the_conduction_band_in_HSE06_eV": [-2.6, -2.6, 6.8, 0.0, 0.0, 0.0]}, "states": [{"charge": 1, "net_spin_μB": 0, "structure_in_HSE06": {"point_group_within_0.1_Å": "m", "in_words": "One O has 3 Si at 1.94 to 1.96 Å and 1 Al at 2.09 Å, and lies on a site of C, which in the perfect crystal has 4 neighbours at a mean 1.88 Å. One Al has 3 C at 1.93 to 1.94 Å and 1 O at 2.09 Å, and lies on a site of Si, which in the perfect crystal has 4 neighbours at a mean 1.88 Å.", "nearest_atoms_Å": ["O 0.00 -0.99 -0.34", "Al 0.00 0.99 0.34", "Si -1.61 -1.82 0.35", "C -1.61 1.81 -0.33", "Si 1.61 -1.82 0.35", "C 1.61 1.81 -0.33", "C 0.00 0.88 2.28", "Si 0.00 -0.89 -2.29"]}, "Bader_charges_and_volumes_in_HSE06": "O -1.73 e and 13.3 Å³; Al +2.39 e and 4.2 Å³; the perfect host's C -2.87 e and 16.3 Å³; the perfect host's Si +2.87 e and 4.3 Å³", "elastic_dipole_eV": {"HSE06": [3.4, 3.5, -2.1, 0.2, 0.0, 0.0], "DD-r²SCAN": [3.3, 3.2, -2.3, 0.1, 0.0, 0.0], "r²SCAN": [3.6, 3.4, -2.0, 0.1, 0.0, 0.0]}, "relaxation_volume_Å3": {"HSE06": 1.1, "DD-r²SCAN": 0.9, "r²SCAN": 1.2}, "relaxation_volume_with_the_Fermi_level_at_the_conduction_band_Å3": {"HSE06": 1.4, "DD-r²SCAN": 1.4, "r²SCAN": 1.5}, "slopes_of_the_formation_energy": {"meV_per_%_of_biaxial_strain": {"(0 0 1)": {"HSE06": -73, "DD-r²SCAN": -69, "r²SCAN": -74}}, "meV_per_%_of_strain_under_uniaxial_stress": {"[1 0 0], [1 1 0], [0 1 0]": {"HSE06": -29, "DD-r²SCAN": -28, "r²SCAN": -29}}}}, {"charge": 0, "net_spin_μB": 1, "structure_in_HSE06": {"point_group_within_0.04_Å": "1", "in_words": "One O has 2 Si at 1.77 to 1.78 Å and 1 Al at 1.94 Å, and lies 0.43 Å from a site of C, which in the perfect crystal has 4 neighbours at a mean 1.88 Å. One Al has 1 O at 1.94 Å and 3 C at 1.95 to 1.96 Å, and lies on a site of Si, which in the perfect crystal has 4 neighbours at a mean 1.88 Å. The largest moments, in μB, are 0.36 on Si.", "nearest_atoms_Å": ["O -0.17 -0.86 -0.41", "Al 0.17 0.86 0.41", "Si 0.12 -0.92 -2.15", "Si -1.43 -1.83 0.40", "C -1.43 1.77 -0.23", "C 1.80 1.73 -0.23", "C 0.20 0.81 2.37", "Si 1.96 -1.93 0.55"]}, "Bader_charges_and_volumes_in_HSE06": "O -1.75 e and 12.8 Å³; Al +2.40 e and 4.1 Å³", "elastic_dipole_eV": {"HSE06": [11.9, 3.2, 3.6, -1.6, 4.8, -2.9], "DD-r²SCAN": [12.7, 3.1, 3.7, -1.8, 5.3, -3.2], "r²SCAN": [12.0, 3.1, 3.4, -1.6, 4.8, -3.1]}, "relaxation_volume_Å3": {"HSE06": 4.3, "DD-r²SCAN": 4.4, "r²SCAN": 4.3}, "slopes_of_the_formation_energy": {"meV_per_%_of_biaxial_strain": {"(0 0 1)": {"HSE06": -144, "DD-r²SCAN": -151, "r²SCAN": -145}}, "meV_per_%_of_strain_under_uniaxial_stress": {"[1 0 0]": {"HSE06": -110, "DD-r²SCAN": -118, "r²SCAN": -111}, "[1 1 0]": {"HSE06": 0, "DD-r²SCAN": 2, "r²SCAN": 0}, "[0 1 0]": {"HSE06": -61, "DD-r²SCAN": -65, "r²SCAN": -63}}}}, {"charge": -1, "net_spin_μB": 0, "structure_in_HSE06": {"point_group_within_0.1_Å": "1", "in_words": "One O has 2 Si at 1.70 to 1.74 Å and 1 Al at 1.91 Å, and lies 0.75 Å from a site of C, which in the perfect crystal has 4 neighbours at a mean 1.88 Å. One Al has 1 O at 1.91 Å and 3 C at 1.97 to 2.01 Å, and lies on a site of Si, which in the perfect crystal has 4 neighbours at a mean 1.88 Å.", "nearest_atoms_Å": ["O -0.32 -0.76 -0.49", "Al 0.32 0.76 0.49", "Si 0.19 -0.92 -2.11", "Si -1.32 -1.82 0.46", "C 1.91 1.73 -0.15", "C 0.30 0.81 2.47", "C -1.31 1.76 -0.13"]}, "Bader_charges_and_volumes_in_HSE06": "O -1.79 e and 11.9 Å³; Al +2.38 e and 4.3 Å³", "elastic_dipole_eV": {"HSE06": [13.8, 0.2, 10.5, -1.8, 6.8, -1.9], "DD-r²SCAN": [14.8, -0.4, 10.8, -1.8, 7.2, -1.6], "r²SCAN": [14.0, 0.0, 10.2, -1.9, 6.8, -2.0]}, "relaxation_volume_Å3": {"HSE06": 5.7, "DD-r²SCAN": 5.7, "r²SCAN": 5.7}, "relaxation_volume_with_the_Fermi_level_at_the_conduction_band_Å3": {"HSE06": 5.3, "DD-r²SCAN": 5.3, "r²SCAN": 5.4}, "slopes_of_the_formation_energy": {"meV_per_%_of_biaxial_strain": {"(0 0 1)": {"HSE06": -119, "DD-r²SCAN": -124, "r²SCAN": -123}}, "meV_per_%_of_strain_under_uniaxial_stress": {"[1 0 0]": {"HSE06": -130, "DD-r²SCAN": -141, "r²SCAN": -133}, "[1 1 0]": {"HSE06": 14, "DD-r²SCAN": 13, "r²SCAN": 13}, "[0 1 0]": {"HSE06": -26, "DD-r²SCAN": -20, "r²SCAN": -28}}}}], "levels": [{"transition": "(+1/0)", "above_the_valence_band_eV": {"HSE06": 2.57, "DD-r²SCAN": 2.67, "r²SCAN": 2.1}, "growth_of_its_distance_from_the_valence_band_meV_per_GPa": {"HSE06": 20, "DD-r²SCAN": 22, "r²SCAN": 20}, "growth_of_its_distance_from_the_conduction_band_meV_per_GPa": {"HSE06": -18, "DD-r²SCAN": -19, "r²SCAN": -18}}, {"transition": "(0/-1)", "above_the_valence_band_eV": {"HSE06": 2.88, "DD-r²SCAN": 3.11, "r²SCAN": 2.53}, "growth_of_its_distance_from_the_valence_band_meV_per_GPa": {"HSE06": 8, "DD-r²SCAN": 8, "r²SCAN": 9}, "growth_of_its_distance_from_the_conduction_band_meV_per_GPa": {"HSE06": -6, "DD-r²SCAN": -5, "r²SCAN": -6}}], "agreement_of_the_methods": "Each of the defect's volumes and slopes has 3 methods. Of the 18 that aren't close to zero, they agree on every sign, and their range is a median 6% of the largest size. They agree on the order of the charges' volumes.", "series_in_HSE06": {"hydrostatic_pressure": {"volume_change_%": [-1.5, 0.0, 1.5], "pressure_GPa": [3.6, 0.0, -3.38], "band_gap_eV": [3.153, 3.146, 3.138], "charge_+1": {"change_in_formation_energy_meV": [23, 0, -24], "the_same_at_the_conduction_band_meV": [30, 0, -32], "mean_distance_from_O_to_its_3_nearest_Si_Å": [1.933, 1.944, 1.956], "mean_distance_from_Al_to_its_3_nearest_C_Å": [1.926, 1.936, 1.946]}, "charge_0": {"change_in_formation_energy_meV": [92, 0, -94], "mean_distance_from_O_to_its_2_nearest_Si_Å": [1.771, 1.774, 1.778], "mean_distance_from_Al_to_its_1_nearest_O_Å": [1.931, 1.942, 1.954]}, "charge_-1": {"change_in_formation_energy_meV": [122, 0, -124], "mean_distance_from_O_to_its_2_nearest_Si_Å": [1.717, 1.724, 1.73], "mean_distance_from_Al_to_its_1_nearest_O_Å": [1.902, 1.914, 1.926]}, "(+1/0)_above_the_valence_band_eV": [2.643, 2.574, 2.504], "(0/-1)_above_the_valence_band_eV": [2.913, 2.884, 2.855]}, "biaxial_strain_on_(0 0 1)": {"strain_%": [-2.0, -1.0, 0.0, 1.0, 2.0], "stress_GPa": [-13.7, -6.58, 0.0, 6.06, 11.62], "volume_change_per_unit_strain": 1.8, "band_gap_eV": [2.986, 3.073, 3.146, 3.145, 3.042], "rise_of_the_valence_top_beyond_its_mean_slope_meV": [13, 3, 0, 64, 161], "charge_+1": {"change_in_formation_energy_meV": [138, 71, 0, -16, -11], "the_same_at_the_conduction_band_meV": [-22, -2, 0, -17, -115], "mean_distance_from_O_to_its_3_nearest_Si_Å": [1.929, 1.936, 1.944, 1.953, 1.961], "mean_distance_from_Al_to_its_3_nearest_C_Å": [1.917, 1.926, 1.936, 1.946, 1.954]}, "charge_0": {"change_in_formation_energy_meV": [242, 133, 0, -154, -325], "mean_distance_from_O_to_its_2_nearest_Si_Å": [1.773, 1.773, 1.774, 1.776, 1.778], "mean_distance_from_Al_to_its_1_nearest_O_Å": [1.922, 1.931, 1.942, 1.955, 1.97]}, "charge_-1": {"change_in_formation_energy_meV": [126, 96, 0, -199, -461], "mean_distance_from_O_to_its_2_nearest_Si_Å": [1.732, 1.718, 1.724, 1.73, 1.737], "mean_distance_from_Al_to_its_1_nearest_O_Å": [1.869, 1.905, 1.914, 1.924, 1.935]}, "(+1/0)_above_the_valence_band_eV": [2.678, 2.637, 2.574, 2.436, 2.259], "(0/-1)_above_the_valence_band_eV": [2.768, 2.847, 2.884, 2.839, 2.748]}, "uniaxial_stress_along_[1 0 0]_unless_another_is_named": {"strain_%": [-1.0, 0.0, 1.0], "stress_GPa": [-5.12, 0.0, 4.87], "volume_change_per_unit_strain": 0.71, "band_gap_eV": [3.04, 3.146, 3.069], "rise_of_the_valence_top_beyond_its_mean_slope_meV": [55, 0, 50], "charge_+1": {"direction": ["[1 0 0]", null, "[1 1 0]"], "change_in_formation_energy_meV": [79, 0, 17], "the_same_at_the_conduction_band_meV": [-27, 0, -60], "mean_distance_from_O_to_its_3_nearest_Si_Å": [1.935, 1.944, 1.945], "mean_distance_from_Al_to_its_3_nearest_C_Å": [1.93, 1.936, 1.939]}, "charge_0": {"direction": ["[1 1 0]", null, "[1 0 0]"], "change_in_formation_energy_meV": [-3, 0, -119], "mean_distance_from_O_to_its_2_nearest_Si_Å": [1.77, 1.774, 1.771], "mean_distance_from_Al_to_its_1_nearest_O_Å": [1.926, 1.942, 1.943]}, "charge_-1": {"direction": ["[1 1 0]", null, "[1 0 0]"], "change_in_formation_energy_meV": [-74, 0, -195], "mean_distance_from_O_to_its_2_nearest_Si_Å": [1.722, 1.724, 1.721], "mean_distance_from_Al_to_its_1_nearest_O_Å": [1.897, 1.914, 1.925]}, "(+1/0)_above_the_valence_band_eV": [2.492, 2.574, 2.437], "(0/-1)_above_the_valence_band_eV": [2.813, 2.884, 2.808]}}, "run_times": ["HSE06 relaxation and search for lower states of the perfect supercell, in the DFT code (400 atoms): 40 s on one H200.", "HSE06 relaxation and search for lower states, in the DFT code, 3 runs (400 atoms): 49 to 51 s each on one H100.", "HSE06 relaxations and searches for lower states under strain of the perfect supercell, in the DFT code, 2 runs (400 atoms): 72 to 78 s each on one H200.", "HSE06 relaxations and searches for lower states under strain of the perfect supercell, in the DFT code, 2 runs (400 atoms): 73 to 140 s each on one H100.", "HSE06 relaxations and searches for lower states under strain, in the DFT code, 3 runs (400 atoms): 271 to 339 s each on one H100.", "DD-r²SCAN relaxation and search for lower states of the perfect supercell, in the DFT code (400 atoms): 55 s on one H200.", "DD-r²SCAN relaxation and search for lower states, in the DFT code, 3 runs (400 atoms): 58 to 69 s each on one H100.", "r²SCAN relaxation and search for lower states of the perfect supercell, in the DFT code (400 atoms): 135 s on 16 vCPUs (AMD EPYC).", "r²SCAN relaxation and search for lower states, in the DFT code, 3 runs (400 atoms): 351 to 676 s each on 16 vCPUs (Intel Xeon)."]}